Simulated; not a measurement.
{"material": "C2/c Ta₂O₅(100) on P3₁21 Se(10-10)", "family": "junctions of semiconductors and insulators", "design": {"substrate": "Se", "film": "Ta2O5", "fit": 1}, "method": "One abrupt interface between two stoichiometric slabs in vacuum, at 0 K, with the film strained to the substrate. Indices are on the axes of each space group's standard setting. Each crystal was relaxed beforehand in r²SCAN+rVV10 in VASP. The learned potential PET-MAD ranked its faces and endings, and with D3 chose the arrangement, and but for magnetic metals and some other magnets set the film's thinning and inner displacements and each slab's far face, which DFT holds as they are. r²SCAN+rVV10 in our DFT code (PAW, 480 eV, dipole correction) relaxed up to 6 Å on each side of the interface, and the same atoms of each slab alone, for up to three pairs of endings. The values are those of the pair with the highest work of separation less the cost of its two cuts, which is the potential's less what the bare slabs gain in DFT. Band edges are those of the unstrained bulk crystals in HSE06, plus any spin–orbit shift from r²SCAN in VASP, lined up by the atoms' potentials in each slab's middle, and followed to the interface along any field there.", "check_against_measurements": {"summary": "The valence offsets were compared with published measurements on 103 pairs, whatever face was measured, and the conduction offsets on 40, many of them derived from measured gaps. They were 0.91 and 0.93 eV off (root mean square). Half of the valence offsets were within 0.38 eV, but 19 missed by over 1 eV, and the worst by 3.9 eV. Sorted afterwards, those with a face that is said to be made neutral by a partly filled plane, or with a warning of a field, did no better than predicting no change, and those with a gap of over 6 eV were about 1.2 eV off. The work and the dipole are unchecked. About a fifth of the library was added after this comparison: most of its magnets, ordered alloys and semimetals, every crystal of over 24 atoms, and those with Pr, Nd or a noble gas.", "properties": {"valence offset": {"bar": "missed, with a mean error in a change of 0.92 eV, against a bar of 0.35 and 1.76 for predicting no change", "least_change_taken_as_resolved": "0.95 eV"}, "conduction offset": {"bar": "missed, with a mean error in a change of 0.70 eV, against a bar of 0.35 and 1.42 for predicting no change", "least_change_taken_as_resolved": "0.95 eV"}}}, "known_limit": "Our DFT code often warns that a k-mesh, which is shifted off Γ, lacks the crystal's symmetry. For 107 bulk crystals with that warning, the HSE06 gaps were within 0.1 eV of VASP's. Its effect on the slabs is untested.", "warnings": ["This is the B form of Ta₂O₅, which is made under pressure, and not the form of usual films.", "Nothing tests how far the two crystals would react in time, or whether this interface could be grown. Other faces, endings or oxygen contents can give very different values."], "caution": "Some of these results are doubtful; see the notes after them.", "substrate": {"formula": "Se", "space_group": "P3_121", "lattice_lengths_A": [4.312, 4.312, 5.031], "face": "(10-10)", "cells_in_the_ending": 1, "outer_planes_before_relaxing": "Se, Se at 0.9 Å, Se at 1.7 Å", "hse06_gap_eV": 1.57, "r2scan_rvv10_gap_without_spin_orbit_coupling_eV": 1.09, "spin_orbit_coupling_included": true, "bare_ionisation_energy_eV": 5.42, "bare_electron_affinity_eV": 3.84}, "film": {"formula": "Ta2O5", "space_group": "C2/c", "lattice_lengths_A": [12.798, 4.838, 5.511], "face": "(100)", "cells_in_the_ending": 1, "outer_planes_before_relaxing": "O₂, Ta₂ at 0.8 Å, O₂ at 1.2 Å, O₂ at 2.5 Å", "on_the_relaxed_bare_face": "each element's outermost atom lies at a depth of 0.0 Å for O and 0.6 Å for Ta", "note": "The lattice lengths are the unstrained crystal's, and the bare levels the strained film's.", "hse06_gap_eV": 4.69, "r2scan_rvv10_gap_without_spin_orbit_coupling_eV": 3.68, "spin_orbit_coupling_included": true, "bare_ionisation_energy_eV": 8.65, "bare_electron_affinity_eV": 3.96}, "fit": "3 cells of Ta₂O₅(100) on 4 of Se(10-10), with [010] along [0001], in 86.8 Å² and 198 atoms; the film is strained by +4.3% and +4.0% in the plane and −2.5% along its normal", "values": {"valence_offset_eV": -2.53, "conduction_offset_eV": 0.58, "work_of_separation_J_per_m2": 0.39, "shortest_distance_across_A": 2.89, "interface_dipole_eV": 0.7, "alignment": "straddling (type I), with the lower conduction edge in Se and the higher valence edge in Se"}, "standard_errors": {}, "definitions": {"valence_offset_eV": "The film's valence edge less the substrate's.", "conduction_offset_eV": "The film's conduction edge less the substrate's.", "work_of_separation_J_per_m2": "The energy to part the interface into two relaxed slabs, with the film still strained.", "shortest_distance_across_A": "The shortest distance between an atom of the substrate and one of the film.", "interface_dipole_eV": "How far joining raises the film's levels against the substrate's, from where a common vacuum level puts them."}, "search": ["the learned potential PET-MAD, with D3's dispersion, relaxed 32 placings, and has a work of separation of 0.36 J/m² for this one", "Se ends, before relaxing and in one cell of its face, in Se, Se at 0.9 Å, Se at 1.7 Å", "Ta₂O₅ ends, before relaxing and in one cell of its face, in O₂, Ta₂ at 0.8 Å, O₂ at 1.2 Å, O₂ at 2.5 Å"], "other_endings": [], "bonding": "shortest distance across 2.89 Å (O–Se, the film's atom first); contacts within 1.17 times their covalent radii and 0.7 Å of both atoms' shortest: Ta–Se 4.6 per nm² at 2.93–3.31 Å", "structure": {"cell_A": [[0.0, 5.031, 0.0], [-17.248, 0.0, 0.0], [0.0, 0.0, 53.76]], "symbols": "Se Se Se Se Se Se Se Se Se Se Se Se Se Se Se Se Se Se Se Se Se Se Se Se Se Se Se Se Se Se Se Se Se Se Se Se Se Se Se Se Se Se Se Se Se Se Se Se Se Se Se Se Se Se Se Se Se Se Se Se Se Se Se Se Se Se Se Se Se Se Se Se O O Ta Ta O O O O O O Ta Ta O O O O Ta Ta O O O O O O Ta Ta O O O O Ta Ta O O O O O O Ta Ta O O O O Ta Ta O O O O O O Ta Ta O O O O Ta Ta O O O O O O Ta Ta O O O O Ta Ta O O O O O O Ta Ta O O O O Ta Ta O O O O O O Ta Ta O O O O Ta Ta O O O O O O Ta Ta O O O O Ta Ta O O O O O O Ta Ta O O", "substrate_atoms": 72, "positions_from_the_learned_potential_A": [[-10.33, 4.93, 6.93], [-11.75, 1.6, 7.71], [-10.32, 3.26, 8.63], [-12.48, 5.02, 10.81], [-9.61, 1.68, 11.66], [-12.44, 3.35, 12.51], [-10.29, 0.0, 14.54], [-11.76, 1.68, 15.39], [-10.29, 3.35, 16.24], [-12.44, 0.0, 18.27], [-9.61, 1.68, 19.12], [-12.44, 3.35, 19.97], [-10.29, 0.0, 22.01], [-11.77, 1.68, 22.84], [-10.35, 3.36, 23.71], [-12.69, 0.23, 26.1], [-9.53, 1.63, 26.49], [-11.91, 3.5, 27.48], [-6.02, 4.93, 6.93], [-7.44, 1.6, 7.71], [-6.0, 3.26, 8.63], [-8.17, 5.02, 10.81], [-5.29, 1.68, 11.66], [-8.13, 3.35, 12.51], [-5.98, 0.0, 14.54], [-7.45, 1.68, 15.39], [-5.98, 3.35, 16.24], [-8.13, 0.0, 18.27], [-5.29, 1.68, 19.12], [-8.13, 3.35, 19.97], [-5.98, 0.0, 22.01], [-7.42, 1.68, 22.85], [-5.94, 3.35, 23.7], [-8.11, 4.96, 25.64], [-5.56, 1.67, 26.61], [-8.19, 3.35, 27.38], [-1.71, 4.93, 6.93], [-3.13, 1.6, 7.71], [-1.69, 3.26, 8.63], [-3.86, 5.02, 10.81], [-0.98, 1.68, 11.66], [-3.82, 3.35, 12.51], [-1.66, 0.0, 14.54], [-3.14, 1.68, 15.39], [-1.66, 3.35, 16.24], [-3.82, 0.0, 18.27], [-0.98, 1.68, 19.12], [-3.82, 3.35, 19.97], [-1.66, 0.0, 22.01], [-3.1, 1.68, 22.89], [-1.68, 3.37, 23.73], [-3.98, 0.0, 25.96], [-1.23, 1.84, 26.82], [-4.31, 3.38, 27.65], [-14.65, 4.93, 6.93], [-16.06, 1.6, 7.71], [-14.63, 3.26, 8.63], [-16.79, 5.02, 10.81], [-13.92, 1.68, 11.66], [-16.76, 3.35, 12.51], [-14.6, 0.0, 14.54], [-16.07, 1.68, 15.39], [-14.6, 3.35, 16.24], [-16.76, 0.0, 18.27], [-13.92, 1.68, 19.12], [-16.76, 3.35, 19.97], [-14.6, 0.0, 22.01], [-16.07, 1.68, 22.86], [-14.68, 3.38, 23.73], [-17.01, 0.19, 26.02], [-13.74, 1.98, 27.24], [-16.88, 3.44, 27.58], [-7.54, 0.28, 46.83], [-10.41, 0.29, 46.83], [-8.95, 4.15, 46.18], [-11.83, 1.46, 46.18], [-10.43, 2.82, 46.25], [-7.56, 2.79, 46.25], [-11.81, 0.97, 44.37], [-8.93, 4.65, 44.37], [-9.94, 2.57, 43.0], [-12.81, 3.05, 42.99], [-11.41, 1.59, 42.61], [-8.54, 4.04, 42.61], [-7.62, 0.62, 41.88], [-10.49, 5.01, 41.88], [-11.63, 2.49, 40.76], [-8.77, 3.13, 40.77], [-7.83, 1.52, 40.03], [-10.69, 4.09, 40.02], [-9.31, 0.55, 39.63], [-12.18, 0.05, 39.64], [-10.21, 3.41, 38.3], [-7.38, 2.22, 38.3], [-8.29, 0.05, 36.96], [-11.17, 0.55, 36.95], [-9.77, 4.11, 36.57], [-12.66, 1.54, 36.57], [-11.72, 3.14, 35.84], [-8.83, 2.49, 35.83], [-9.98, 5.01, 34.71], [-12.87, 0.61, 34.71], [-11.94, 4.04, 33.98], [-9.06, 1.59, 33.99], [-7.66, 3.05, 33.59], [-10.54, 2.57, 33.6], [-8.65, 0.95, 32.23], [-11.52, 4.65, 32.23], [-12.93, 2.79, 30.47], [-10.04, 2.82, 30.37], [-8.64, 1.46, 30.42], [-11.51, 4.14, 30.4], [-10.09, 0.32, 29.78], [-7.24, 0.29, 29.71], [-1.79, 0.28, 46.83], [-4.66, 0.29, 46.83], [-3.2, 4.15, 46.18], [-6.08, 1.46, 46.18], [-4.69, 2.82, 46.25], [-1.81, 2.79, 46.25], [-6.06, 0.97, 44.37], [-3.18, 4.65, 44.37], [-4.19, 2.57, 43.0], [-7.06, 3.05, 42.99], [-5.66, 1.59, 42.61], [-2.79, 4.04, 42.61], [-1.87, 0.62, 41.88], [-4.74, 5.01, 41.88], [-5.88, 2.49, 40.76], [-3.02, 3.13, 40.77], [-2.08, 1.52, 40.03], [-4.94, 4.09, 40.02], [-3.56, 0.55, 39.63], [-6.43, 0.05, 39.64], [-4.46, 3.41, 38.3], [-1.63, 2.22, 38.3], [-2.54, 0.05, 36.96], [-5.42, 0.55, 36.95], [-4.02, 4.11, 36.57], [-6.91, 1.54, 36.57], [-5.97, 3.14, 35.84], [-3.08, 2.49, 35.83], [-4.24, 5.02, 34.71], [-7.12, 0.61, 34.71], [-6.18, 4.04, 33.98], [-3.31, 1.6, 34.0], [-1.91, 3.05, 33.59], [-4.78, 2.59, 33.59], [-2.91, 0.93, 32.26], [-5.84, 4.69, 32.21], [-7.18, 2.81, 30.37], [-4.31, 2.88, 30.5], [-2.88, 1.49, 30.47], [-5.77, 4.17, 30.4], [-4.36, 0.39, 29.79], [-1.52, 0.31, 29.8], [-13.29, 0.28, 46.83], [-16.16, 0.29, 46.83], [-14.7, 4.15, 46.18], [-0.33, 1.46, 46.18], [-16.18, 2.82, 46.25], [-13.31, 2.79, 46.25], [-0.31, 0.97, 44.37], [-14.68, 4.65, 44.37], [-15.69, 2.57, 43.0], [-1.31, 3.05, 42.99], [-17.16, 1.59, 42.61], [-14.29, 4.04, 42.61], [-13.37, 0.62, 41.88], [-16.24, 5.01, 41.88], [-0.13, 2.49, 40.76], [-14.52, 3.13, 40.77], [-13.58, 1.52, 40.03], [-16.44, 4.09, 40.02], [-15.06, 0.55, 39.63], [-0.68, 0.05, 39.64], [-15.96, 3.41, 38.3], [-13.13, 2.22, 38.3], [-14.04, 0.05, 36.96], [-16.92, 0.55, 36.95], [-15.52, 4.11, 36.57], [-1.16, 1.54, 36.57], [-0.22, 3.14, 35.84], [-14.58, 2.49, 35.83], [-15.74, 5.02, 34.71], [-1.37, 0.62, 34.72], [-0.43, 4.05, 33.97], [-14.81, 1.6, 33.98], [-13.41, 3.05, 33.59], [-16.29, 2.59, 33.6], [-14.45, 0.95, 32.23], [-0.06, 4.67, 32.21], [-1.45, 2.82, 30.4], [-15.8, 2.87, 30.43], [-14.39, 1.49, 30.43], [-0.02, 4.17, 30.38], [-15.87, 0.37, 29.74], [-12.98, 0.28, 29.85]], "relaxed_positions_A": [[-10.33, 4.93, 6.93], [-11.75, 1.6, 7.71], [-10.32, 3.26, 8.63], [-12.48, 5.02, 10.81], [-9.61, 1.68, 11.66], [-12.44, 3.35, 12.51], [-10.29, 0.0, 14.54], [-11.76, 1.68, 15.39], [-10.29, 3.35, 16.24], [-12.44, 0.0, 18.27], [-9.61, 1.68, 19.12], [-12.44, 3.35, 19.97], [-10.29, 0.0, 22.01], [-11.78, 1.67, 22.85], [-10.34, 3.36, 23.71], [-12.66, 0.22, 26.07], [-9.52, 1.62, 26.46], [-11.91, 3.5, 27.46], [-6.02, 4.93, 6.93], [-7.44, 1.6, 7.71], [-6.0, 3.26, 8.63], [-8.17, 5.02, 10.81], [-5.29, 1.68, 11.66], [-8.13, 3.35, 12.51], [-5.98, 0.0, 14.54], [-7.45, 1.68, 15.39], [-5.98, 3.35, 16.24], [-8.13, 0.0, 18.27], [-5.29, 1.68, 19.12], [-8.13, 3.35, 19.97], [-5.98, 0.0, 22.01], [-7.44, 1.68, 22.86], [-5.94, 3.35, 23.7], [-8.07, 4.97, 25.61], [-5.51, 1.64, 26.58], [-8.19, 3.35, 27.36], [-1.71, 4.93, 6.93], [-3.13, 1.6, 7.71], [-1.69, 3.26, 8.63], [-3.86, 5.02, 10.81], [-0.98, 1.68, 11.66], [-3.82, 3.35, 12.51], [-1.66, 0.0, 14.54], [-3.14, 1.68, 15.39], [-1.66, 3.35, 16.24], [-3.82, 0.0, 18.27], [-0.98, 1.68, 19.12], [-3.82, 3.35, 19.97], [-1.66, 0.0, 22.01], [-3.12, 1.67, 22.9], [-1.67, 3.37, 23.72], [-3.94, -0.02, 25.94], [-1.21, 1.81, 26.8], [-4.29, 3.37, 27.65], [-14.65, 4.93, 6.93], [-16.06, 1.6, 7.71], [-14.63, 3.26, 8.63], [-16.79, 5.02, 10.81], [-13.92, 1.68, 11.66], [-16.76, 3.35, 12.51], [-14.6, 0.0, 14.54], [-16.07, 1.68, 15.39], [-14.6, 3.35, 16.24], [-16.76, 0.0, 18.27], [-13.92, 1.68, 19.12], [-16.76, 3.35, 19.97], [-14.6, 0.0, 22.01], [-16.08, 1.68, 22.86], [-14.67, 3.38, 23.73], [-16.98, 0.18, 25.96], [-13.75, 1.97, 27.21], [-16.88, 3.44, 27.56], [-7.55, 0.29, 46.82], [-10.42, 0.3, 46.82], [-8.96, 4.16, 46.18], [-11.84, 1.47, 46.17], [-10.44, 2.82, 46.24], [-7.57, 2.8, 46.24], [-11.81, 0.97, 44.36], [-8.94, 4.66, 44.36], [-9.95, 2.58, 43.0], [-12.82, 3.06, 42.99], [-11.42, 1.6, 42.6], [-8.55, 4.04, 42.6], [-7.63, 0.63, 41.87], [-10.49, 5.02, 41.87], [-11.63, 2.5, 40.75], [-8.77, 3.14, 40.76], [-7.84, 1.53, 40.02], [-10.7, 4.1, 40.02], [-9.32, 0.56, 39.63], [-12.19, 0.05, 39.64], [-10.22, 3.42, 38.29], [-7.39, 2.22, 38.29], [-8.3, 0.05, 36.95], [-11.18, 0.55, 36.95], [-9.78, 4.11, 36.56], [-12.67, 1.55, 36.57], [-11.73, 3.14, 35.83], [-8.84, 2.5, 35.82], [-9.99, 5.02, 34.7], [-12.87, 0.62, 34.7], [-11.93, 4.05, 33.97], [-9.05, 1.59, 33.97], [-7.66, 3.05, 33.59], [-10.53, 2.58, 33.6], [-8.67, 0.96, 32.21], [-11.52, 4.66, 32.22], [-12.94, 2.8, 30.45], [-10.05, 2.82, 30.36], [-8.64, 1.46, 30.41], [-11.51, 4.15, 30.4], [-10.09, 0.31, 29.77], [-7.23, 0.29, 29.7], [-1.8, 0.29, 46.82], [-4.67, 0.3, 46.82], [-3.21, 4.16, 46.18], [-6.09, 1.47, 46.17], [-4.69, 2.82, 46.24], [-1.82, 2.8, 46.24], [-6.06, 0.97, 44.36], [-3.19, 4.66, 44.36], [-4.2, 2.58, 43.0], [-7.07, 3.06, 42.99], [-5.67, 1.6, 42.6], [-2.8, 4.04, 42.6], [-1.88, 0.63, 41.87], [-4.75, 5.02, 41.87], [-5.88, 2.5, 40.75], [-3.03, 3.14, 40.76], [-2.09, 1.53, 40.02], [-4.95, 4.1, 40.02], [-3.57, 0.56, 39.63], [-6.44, 0.05, 39.64], [-4.47, 3.42, 38.29], [-1.64, 2.22, 38.29], [-2.55, 0.05, 36.95], [-5.43, 0.55, 36.95], [-4.03, 4.11, 36.56], [-6.92, 1.55, 36.57], [-5.98, 3.14, 35.83], [-3.09, 2.5, 35.82], [-4.25, 5.02, 34.7], [-7.12, 0.62, 34.71], [-6.18, 4.05, 33.97], [-3.3, 1.6, 33.99], [-1.91, 3.06, 33.59], [-4.78, 2.6, 33.59], [-2.91, 0.94, 32.24], [-5.84, 4.69, 32.2], [-7.18, 2.81, 30.38], [-4.31, 2.88, 30.5], [-2.88, 1.49, 30.45], [-5.77, 4.18, 30.39], [-4.35, 0.39, 29.78], [-1.51, 0.31, 29.79], [-13.3, 0.29, 46.82], [-16.17, 0.3, 46.82], [-14.71, 4.16, 46.18], [-0.34, 1.47, 46.17], [-16.19, 2.82, 46.24], [-13.32, 2.8, 46.24], [-0.32, 0.97, 44.36], [-14.69, 4.66, 44.36], [-15.7, 2.58, 43.0], [-1.32, 3.06, 42.99], [-17.17, 1.6, 42.6], [-14.3, 4.04, 42.6], [-13.38, 0.63, 41.87], [-16.24, 5.02, 41.87], [-0.14, 2.5, 40.75], [-14.52, 3.14, 40.76], [-13.58, 1.53, 40.02], [-16.45, 4.1, 40.02], [-15.07, 0.56, 39.63], [-0.69, 0.05, 39.64], [-15.97, 3.42, 38.29], [-13.14, 2.22, 38.29], [-14.05, 0.05, 36.95], [-16.93, 0.55, 36.95], [-15.53, 4.11, 36.56], [-1.17, 1.55, 36.57], [-0.23, 3.14, 35.83], [-14.59, 2.5, 35.82], [-15.75, 5.02, 34.7], [-1.38, 0.62, 34.71], [-0.43, 4.06, 33.96], [-14.81, 1.6, 33.97], [-13.41, 3.05, 33.59], [-16.29, 2.59, 33.6], [-14.45, 0.95, 32.22], [-0.06, 4.68, 32.21], [-1.45, 2.83, 30.4], [-15.81, 2.87, 30.43], [-14.39, 1.48, 30.42], [-0.02, 4.18, 30.37], [-15.86, 0.37, 29.73], [-12.98, 0.28, 29.85]], "largest_force_eV_per_A": 0.072}, "notes_on_the_results": {"warnings": ["Alone, the slab of Ta₂O₅ has states deep in its gap, as a face that isn't fully reconstructed does. Its bare levels, the dipole and the work may therefore be far from a real surface's, and so may the line-up where the crystals hardly bond."]}, "run_times": ["structure search with the learned potential PET-MAD and D3 (198 atoms): 457 s on 16 vCPUs (AMD EPYC).", "r²SCAN+rVV10 potentials and edges of a bulk crystal in our DFT code, 2 runs (3 to 14 atoms): 9 to 14 s each on 16 vCPUs (Intel Xeon).", "HSE06 band edges of a bulk crystal in our DFT code, 2 runs (3 to 14 atoms): 10 to 12 s each on 16 vCPUs (AMD EPYC).", "r²SCAN+rVV10 relaxation of a slab in our DFT code, 3 runs (72 to 198 atoms): 65 to 768 s each on 16 vCPUs (AMD EPYC).", "r²SCAN+rVV10 single point of a slab in our DFT code, 3 runs (72 to 198 atoms): 56 to 331 s each on 16 vCPUs (AMD EPYC, Intel Xeon)."]}